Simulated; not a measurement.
{"formula": "In2S5", "space_group": "Cc", "property": "phonon spectrum", "method": {"name": "harmonic phonons by finite displacements in r²SCAN+rVV10", "program": "The DFT code for the forces and phonopy 4.13 for the interpolation, with our own scripts for the force constants and sums", "known_error": "In our tests of r²SCAN on insulators without moments, the highest optical frequency at Γ, without any longitudinal shift, was typically 1.3% from the measured one (91 crystals) and the entropy at 298 K 1.2% (62), with nine in ten within about 6 and 4%, but one soft polar mode was 30% too low."}, "notes": ["The force constants are from frozen waves at 6 distinct wavevectors, on a superlattice that is at least 7 Å across.", "The LO–TO splitting is from Born charges and ε∞ found by perturbation theory with r²SCAN.", "The sums over the modes are given whether or not the crystal survives to each temperature, and leave out anharmonicity and thermal expansion.", "An instability between the calculated wavevectors could be missed, as could a weak one to a uniform strain.", "The Debye temperature is that of a Debye spectrum with the same mean frequency, and can lie far from the usual one, which rests on the sound waves.", "The dispersion's lines are in the reciprocal axes of the conventional cell, and run from Γ up to the wave that doubles the primitive cell. A point with * is interpolated, which is least sure for the lowest branches, and can make a real mode imaginary. At ζ = 0 the longitudinal modes have their shift for that direction. On a superlattice under 10 Å across, a low mode with * can be off by half or more, as one was in our test of HfVGe. Here the interpolation may well make the lowest modes too soft.", "Wavevectors q are in the reciprocal axes of the conventional cell. After ≡ comes the shortest equivalent one.", "The remaining notes are on the crystal's structure and ground state.", "The gap in r²SCAN+rVV10 is typically 20 to 30% too narrow, by our tests."], "caution": "Some of these results are doubtful; see the notes after them.", "values": {"has_imaginary_modes": false, "highest_frequency_cm-1": 477, "optical_frequencies_at_gamma_cm-1": [34, 48, 53, 60, 63, 67, 69, 70, 75, 83, 88, 91, 110, 137, 146, 165, 168, 197, 225, 236, 242, 253, 259, 261, 264, 267, 272, 274, 282, 292, 294, 321, 322, 331, 332, 426, 430, 466, 468], "frequencies_at_zone_boundary_cm-1": {"q = (0, 0, 1/2)": [25, 25, 38, 38, 51, 51, 57, 57, 73, 73, 77, 77, 85, 85, 104, 104, 142, 142, 168, 168, 229, 229, 246, 246, 258, 258, 262, 262, 270, 270, 278, 278, 293, 293, 322, 322, 332, 332, 430, 430, 468, 468], "q = (1, 0, 0) ≡ (0, 1, 0)": [26, 29, 39, 43, 52, 59, 62, 62, 63, 68, 76, 77, 82, 86, 94, 116, 136, 146, 165, 167, 193, 228, 237, 246, 251, 259, 260, 265, 266, 272, 273, 280, 293, 295, 321, 331, 336, 340, 426, 430, 467, 468], "q = (1/2, 1/2, 0)": [29, 50, 56, 59, 62, 66, 69, 75, 77, 83, 102, 105, 107, 116, 132, 133, 137, 141, 168, 170, 201, 207, 233, 239, 242, 249, 258, 264, 273, 275, 293, 295, 303, 307, 331, 334, 338, 340, 423, 423, 476, 476], "q = (1, 0, 1/2) ≡ (0, 1, 1/2)": [36, 36, 39, 39, 47, 47, 64, 64, 70, 70, 83, 83, 88, 88, 99, 99, 140, 140, 164, 164, 214, 214, 248, 248, 249, 249, 260, 260, 270, 270, 277, 277, 294, 294, 325, 325, 338, 338, 428, 428, 468, 468], "q = (1/2, 1/2, 1/2)": [45, 47, 56, 58, 62, 66, 72, 74, 77, 81, 101, 107, 110, 113, 126, 131, 137, 144, 165, 173, 201, 207, 233, 236, 243, 250, 260, 262, 273, 275, 294, 294, 304, 306, 330, 334, 338, 340, 423, 423, 476, 477]}, "dispersion_cm-1": {"(ζ, 0, 0)": {"ζ = 0": [0, 0, 0, 34, 48, 53, 60, 63, 67, 70, 74, 76, 83, 90, 91, 110, 137, 146, 165, 168, 197, 225, 236, 242, 255, 261, 264, 267, 269, 274, 281, 283, 294, 309, 321, 329, 331, 334, 426, 430, 468, 468], "ζ = 1/2*": [29, 50, 55, 57, 63, 66, 70, 74, 79, 83, 103, 103, 107, 120, 129, 132, 136, 143, 167, 170, 201, 206, 233, 239, 242, 248, 259, 264, 273, 274, 293, 295, 303, 307, 332, 332, 339, 339, 423, 423, 476, 476], "ζ = 1": [26, 29, 39, 43, 52, 59, 62, 62, 63, 68, 76, 77, 82, 86, 94, 116, 136, 146, 165, 167, 193, 228, 237, 246, 251, 259, 260, 265, 266, 272, 273, 280, 293, 295, 321, 331, 336, 340, 426, 430, 467, 468]}, "(0, ζ, 0)": {"ζ = 0": [0, 0, 0, 34, 48, 53, 60, 63, 68, 69, 71, 75, 83, 88, 92, 113, 137, 146, 165, 169, 197, 228, 236, 242, 253, 259, 261, 265, 270, 272, 279, 282, 292, 295, 322, 325, 332, 339, 426, 430, 466, 468], "ζ = 1/2*": [17, 21, 33, 40, 47, 56, 59, 62, 65, 69, 74, 75, 84, 85, 95, 114, 136, 146, 165, 168, 195, 228, 237, 244, 253, 259, 260, 265, 268, 272, 277, 281, 292, 295, 321, 329, 334, 340, 426, 430, 467, 468], "ζ = 1": [26, 29, 39, 43, 52, 59, 62, 62, 63, 68, 76, 77, 82, 86, 94, 116, 136, 146, 165, 167, 193, 228, 237, 246, 251, 259, 260, 265, 266, 272, 273, 280, 293, 295, 321, 331, 336, 340, 426, 430, 467, 468]}, "(0, 0, ζ)": {"ζ = 0": [0, 0, 0, 38, 48, 58, 63, 67, 68, 70, 75, 83, 87, 91, 93, 110, 140, 146, 167, 168, 225, 234, 242, 246, 258, 261, 261, 264, 267, 272, 274, 282, 292, 294, 321, 322, 331, 332, 430, 430, 468, 468], "ζ = 1/4*": [15, 17, 27, 40, 45, 55, 59, 65, 70, 73, 75, 82, 86, 88, 97, 108, 141, 145, 168, 168, 226, 232, 244, 246, 257, 260, 262, 262, 269, 272, 275, 281, 293, 294, 321, 322, 331, 332, 430, 430, 468, 468], "ζ = 1/2": [25, 25, 38, 38, 51, 51, 57, 57, 73, 73, 77, 77, 85, 85, 104, 104, 142, 142, 168, 168, 229, 229, 246, 246, 258, 258, 262, 262, 270, 270, 278, 278, 293, 293, 322, 322, 332, 332, 430, 430, 468, 468]}}, "density_of_states": {"bin_width_cm-1": 25, "percent_of_modes": [1, 8, 11, 11, 7, 6, 5, 1, 4, 8, 11, 6, 5, 8, 0, 0, 2, 3, 4, 1]}, "mean_frequency_cm-1": 204, "mean_frequency_by_element_cm-1": {"In": 112, "S": 240}, "debye_temperature_of_the_mean_frequency_K": 391, "widest_gap_cm-1": 83, "branch_groups": [{"branches": 18, "range_cm-1": [0, 147], "kinetic_energy_percent": {"In": 53, "S": 47}}, {"branches": 2, "range_cm-1": [163, 173], "kinetic_energy_percent": {"S": 87, "In": 13}}, {"branches": 14, "range_cm-1": [193, 310], "kinetic_energy_percent": {"S": 91}}, {"branches": 4, "range_cm-1": [321, 340], "kinetic_energy_percent": {"S": 79, "In": 21}}, {"branches": 2, "range_cm-1": [423, 431], "kinetic_energy_percent": {"S": 100}}, {"branches": 2, "range_cm-1": [466, 477], "kinetic_energy_percent": {"S": 100}}], "zero_point_energy_meV_per_atom": 37.9, "vibrational_free_energy_meV_per_atom": {"50 K": 37, "100 K": 32, "200 K": 13, "298 K": -16, "600 K": -148, "1000 K": -381}, "vibrational_entropy_J_per_K_mol_atoms": {"50 K": 5.2, "100 K": 12.4, "200 K": 24.3, "298 K": 32.9, "600 K": 49.4, "1000 K": 61.9}, "isochoric_heat_capacity_J_per_K_mol_atoms": {"50 K": 7.5, "100 K": 13.7, "200 K": 20.2, "298 K": 22.5, "600 K": 24.3, "1000 K": 24.7}, "isochoric_specific_heat_at_298_K_J_per_g_K": 0.404, "mean_on_site_force_constant_N_per_m": {"In": 141, "S": 136}, "rms_displacement_along_one_axis_at_298_K_Å": null, "rms_displacement_along_one_axis_at_0_K_Å": null, "rms_displacement_by_axis_at_298_K_Å": null}, "structure": {"cell": {"a": 3.98, "b": 14.93, "c": 11.157, "beta": 94.26}, "sites": [["In", "4a", 0, 0.0127, 0], ["In", "4a", 0.0507, 0.3765, 0.7427], ["S", "4a", 0.0512, 0.0199, 0.2612], ["S", "4a", 0.1035, 0.3167, 0.1374], ["S", "4a", 0.3729, 0.3509, 0.9906], ["S", "4a", 0.4358, 0.2819, 0.2788], ["S", "4a", 0.4979, 0.1122, 1.0104]], "relaxed_in": "r²SCAN+rVV10", "starting_structure": "a guess, made by putting other elements into another crystal's structure, and relaxing or resizing it with learned potentials"}, "ground_state": {"method": "r²SCAN+rVV10", "program": "dft", "energy_above_hull_meV_per_atom": 73, "magnetic_order": "none"}, "notes_on_the_results": {"notes": ["No mode is imaginary at the wavevectors that were calculated. Between them the interpolation dips to 8i cm⁻¹ in a few modes, which is probably its own error. Calculated directly at q = (1/8, 1/8, 0), where it gave 4i, the lowest mode is 18 cm⁻¹.", "The optical frequencies at Γ are without the shift of the longitudinal modes, which takes none above the highest.", "The zone's boundary is listed only where a wave doubles the cell. The softest mode there has 61% of its kinetic energy on In and 39% on S.", "The displacements are unsettled and may be far off, and the sums at 50 to 200 K are less sure than the rest, since they rest on the longest waves, which the interpolation makes too soft.", "The remaining notes are on the crystal's structure and ground state.", "The crystal's strongest bonds, judged by their lengths, formed layers before its relaxation, and now form a three-dimensional network.", "Learned potentials relaxed some other structures of this formula and put them higher, and DFT didn't calculate them, so one may still be lower."]}, "run_times": {"this_property": ["r²SCAN+rVV10 single point, 233 runs: from 10 s (14 atoms, 96 k-points) to 4.0 min (112 atoms, 12 k-points) on 16 vCPUs, summing to 2.7 h.", "r²SCAN DFPT permittivity and Born charges with their ground state (14 atoms, 96 k-points, further k-points of its own for the field's response): 47 s on 16 vCPUs (AMD EPYC).", "phonopy, phonon spectrum and thermal properties from given force constants (14 atoms): 12 s on 4 vCPUs (Intel Xeon).", "phonopy, phonon density of states from given force constants (14 atoms): 5 s on 4 vCPUs (Intel Xeon).", "phonopy, phonon dispersion from given force constants (14 atoms): 1 s on 4 vCPUs (Intel Xeon).", "Together these used 43 vCPU-hours."]}}